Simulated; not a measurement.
{"property": "nucleation of a metal on a surface: a small cluster, flat against heaped", "metal": "In", "atoms": 3, "substrate": "4H-SiC(0001), with one H on each top Si atom", "series": ["In clusters on 4H-SiC(0001), with one H on each top Si atom, by the number of atoms", "Clusters of 3 atoms on 4H-SiC(0001), with one H on each top Si atom, by the metal", "Clusters of 3 In atoms, by the substrate"], "slab": "The slab was cut from the bulk crystal, with 4 bilayers and an H-capped back. The lowest bilayer and its H are held. Its cell has 120 atoms. It ends on a hexagonally stacked bilayer, which is one of this polytype's two sorts of terrace.", "method": "Plane-wave PAW DFT, with a dipole correction, a 2×2 k-mesh and 0.03 eV of Gaussian smearing, from which the energies are extrapolated to none. r²SCAN+rVV10 (cutoff 510 eV) chose the structures. PBEsol (510 eV) and rev-vdW-DF2 (510 eV) relaxed those again wherever they give a value, with no wider search. All are on r²SCAN+rVV10's lattice. In the DFT code each final energy had a search for lower electronic states with collinear spins, which doesn't try every magnetic order. There is no spin–orbit, zero-point or thermal term, and no vibrations were calculated. The free atom is in each method's lowest state, which needn't be the real atom's.", "search": "The learned potentials PET-MAD-S v1.6.0 and PET-OMat-S v1.0.0 (with D3) and a third one relaxed 370 random, grown and altered starts, and any that split or came within 4.3 Å of its periodic image was dropped. r²SCAN+rVV10 at 450 eV on a 1×1 k-mesh shifted off Γ began to relax 16 of their low structures, and went on with 8, of which 4 had the full settings. A potential also chose some of the relaxations' steps, but every structure here ends on DFT's own forces (at most 0.06 eV/Å, or 0.08 in the other relaxed methods).", "definitions": "A cluster is heaped if an atom sits on top of others, or stands over 1.2 Å above one and clearly further from the slab, so an upright one counts. Any other is called flat, and can be tilted, puckered or even three-dimensional. Either may be a saddle. One under which a bond of the slab has parted counts apart, as reacted. Reactions, alloying and defects weren't searched for. But for their difference, the energies are of the lower of flat and heaped, and a positive binding is a gain.", "known_errors": "This method missed our own marks against measurements. In r²SCAN+rVV10, dimers' binding on metals had a median error of 47% (0.09 eV; always guessing the measured median gives 34%), too strong in 6 of 14, with the right sign in 10 of 11 changes over 0.1 eV. Lone atoms' binding, nearly all on metals, had a median error of 26% (0.53 eV; always guessing the measured median gives 15%), too strong in 21 of 26, with the right sign in 48 of 62 changes over 0.1 eV. Whether the flat cluster of six is the lower gave the observed wetting in 50 of 59 pairs, and wrongly said 'wets' in 9 and 'does not wet' in 0, while guessing that metals alone are wetted gets 50. No nitride, silica or passivated face was among these. A search of twice the effort from another seed, on 25 random pairs of this sort, ended over 0.1 eV lower for 8 of 129 structures and as much higher for 1 (by at most 1.2 eV, or 11% of that one's binding against free atoms). It found 6 forms that the first hadn't, and missed 3. With a denser mesh (and a metal one layer thicker) or a wider sheet, the binding per atom of 12 clusters of four against free atoms moved by at most 0.09 eV (2%). Heaped less flat moved by at most 0.11 eV (10% of its mean size), but for one case whose new search missed the lowest heap, by 2.0 eV.", "energies_eV": {"heaped less flat, for the whole cluster (positive if flat is lower)": {"r²SCAN+rVV10": 0.01, "PBEsol": -0.03}, "binding per atom, against lone adatoms": {"r²SCAN+rVV10": 0.83, "PBEsol": 0.7, "rev-vdW-DF2": 0.7}, "binding of the last atom, against a lone adatom": {"r²SCAN+rVV10": 1.26, "PBEsol": 1.13, "rev-vdW-DF2": 1.09}, "binding per atom, against free atoms": {"r²SCAN+rVV10": 1.18, "PBEsol": 1.19, "rev-vdW-DF2": 1.11}}, "agreement_on_the_sign": {"heaped less flat, for the whole cluster (positive if flat is lower)": "too close to tell, as a value is within 0.05 eV of zero", "binding per atom, against lone adatoms": "all 3 methods agree"}, "changes_of_form": ["In rev-vdW-DF2 the heaped cluster became flat."], "structures_in_r²SCAN+rVV10": {"surface_cell_ang": [[10.65, 0.0], [-5.33, 9.22]], "flat": {"shape": "planar", "raised_atoms": 0, "distances_between_neighbours_ang": [2.9, 2.9, 3.48], "each_atom's_nearest_in_the_slab_ang": ["H 3.07, H 3.18", "H 3.23", "H 2.97"], "heights_over_the_clean_slab's_highest_atom_but_H_ang": [4.19, 4.72, 4.23], "largest_move_of_a_slab_atom_but_H_ang": 0.01, "bader_charge_e": 0.09, "atoms'_Hirshfeld_moments_muB": [0.9, 1.0, 0.9], "moment_of_the_cell_muB": 3.0, "highest_filled_and_lowest_empty_level_on_the_mesh_from_the_vacuum_eV": [-4.07, -3.55], "binding_within_the_cluster_lifted_off_and_frozen_eV": 3.16, "binding_of_that_frozen_cluster_to_the_slab_eV": 0.39, "distance_to_its_periodic_image_ang": 7.2, "atoms_from_its_middle_ang": ["In 1.71 -0.81 -0.19", "In 0.05 1.51 0.34", "In -1.77 -0.70 -0.15"], "nearest_slab_atoms_ang": ["H -2.51 0.14 -2.89", "H 2.80 0.14 -2.89", "H 0.14 -1.41 -2.90", "H 0.15 1.67 -2.89"]}, "heaped": {"shape": "planar", "raised_atoms": 1, "distances_between_neighbours_ang": [2.9, 2.9, 3.52], "each_atom's_nearest_in_the_slab_ang": ["H 4.37", "H 2.97, H 3.20", "H 2.80"], "heights_over_the_clean_slab's_highest_atom_but_H_ang": [5.6, 4.11, 4.07], "largest_move_of_a_slab_atom_but_H_ang": 0.01, "bader_charge_e": 0.08, "atoms'_Hirshfeld_moments_muB": [1.0, 0.9, 0.9], "moment_of_the_cell_muB": 3.0, "highest_filled_and_lowest_empty_level_on_the_mesh_from_the_vacuum_eV": [-4.05, -3.61], "binding_within_the_cluster_lifted_off_and_frozen_eV": 3.16, "binding_of_that_frozen_cluster_to_the_slab_eV": 0.38, "distance_to_its_periodic_image_ang": 7.3, "atoms_from_its_middle_ang": ["In 1.11 0.33 1.01", "In -1.07 1.52 -0.48", "In -0.04 -1.85 -0.52"], "nearest_slab_atoms_ang": ["H 0.71 -1.09 -3.11", "H -1.94 0.43 -3.10", "H 0.71 1.97 -3.10", "H -1.95 -2.63 -3.10"]}}, "lone_adatom": {"binding_against_the_free_atom_eV": {"r²SCAN+rVV10": 0.35, "PBEsol": 0.49, "rev-vdW-DF2": 0.41}, "in_r²SCAN+rVV10": {"each_atom's_nearest_in_the_slab_ang": ["H 2.50, H 2.51"], "heights_over_the_clean_slab's_highest_atom_but_H_ang": [3.48], "largest_move_of_a_slab_atom_but_H_ang": 0.03, "bader_charge_e": 0.23, "atoms'_Hirshfeld_moments_muB": [0.6], "moment_of_the_cell_muB": 0.9, "work_function_eV": 3.03}}, "free_atom's_unpaired_electrons": {"r²SCAN+rVV10": 1.0, "PBEsol": 1.0, "rev-vdW-DF2": 1.0, "HSE06+D3(BJ)": 1.0}, "clean_slab_in_r²SCAN+rVV10": {"band_edges_from_the_vacuum_on_a_3x3_mesh_through_Gamma_eV": [-6.13, -3.29]}, "other_runs": "Those of the lone adatom, the clean slab and the other references are in this pair's record of two atoms, and each smaller cluster's in its own.", "run_times": ["relaxations with a learned potential, and not DFT, 4 runs (123 atoms): 1 to 10 s each on one shared H100.", "search for a cluster's structures on the learned potential PET-MAD-S v1.6.0 (123 atoms): 378 s on 8 vCPUs (Intel Xeon).", "search for a cluster's structures on the learned potential PET-OMat-S v1.0.0 (123 atoms): 379 s on 8 vCPUs (Intel Xeon).", "r²SCAN+rVV10 points of a first look at a cluster, in the DFT code, 4 runs (123 atoms): 10 to 12 s each on one H100.", "r²SCAN+rVV10 points of a first look at a cluster (first steps chosen on PET-MAD-S v1.6.0, corrected to them), in the DFT code, 6 runs (123 atoms): 19 to 24 s each on one H100.", "r²SCAN+rVV10 points of a first look at a cluster (first steps chosen on PET-OMat-S v1.0.0, corrected to them), in the DFT code, 6 runs (123 atoms): 17 to 21 s each on one H100.", "r²SCAN+rVV10 points that relax a cluster, in the DFT code, 3 runs (123 atoms): 14 to 20 s each on one H100.", "r²SCAN+rVV10 points that relax a cluster (first steps chosen on PET-MAD-S v1.6.0, corrected to them), in the DFT code, 2 runs (123 atoms): 18 to 28 s each on one H100.", "r²SCAN+rVV10 points that relax a cluster (first steps chosen on PET-OMat-S v1.0.0, corrected to them), in the DFT code, 2 runs (123 atoms): 21 to 23 s each on one H100.", "r²SCAN+rVV10 points that relax a cluster, with the search for lower states, in the DFT code (123 atoms): 43 s on one H100.", "r²SCAN+rVV10 points that relax a cluster, with the search for lower states (first steps chosen on PET-MAD-S v1.6.0, corrected to them), in the DFT code (123 atoms): 33 s on one H100.", "r²SCAN+rVV10 points that relax a cluster, with the search for lower states (first steps chosen on PET-OMat-S v1.0.0, corrected to them), in the DFT code, 2 runs (123 atoms): 38 to 55 s each on one H100.", "PBEsol points that relax a cluster, with the search for lower states, in the DFT code (123 atoms): 23 s on one H100.", "rev-vdW-DF2 points that relax a cluster, with the search for lower states, in the DFT code (123 atoms): 42 s on one H100.", "r²SCAN+rVV10 single points of a cluster lifted off its slab, with the search for lower states, in the DFT code, 2 runs (3 atoms): 10 to 11 s each on one H100.", "PBEsol points that relax a cluster, with the search for lower states (first steps chosen on PET-OMat-S v1.0.0, corrected to them), in the DFT code (123 atoms): 33 s on one H100.", "rev-vdW-DF2 points that relax a cluster, with the search for lower states (first steps chosen on PET-OMat-S v1.0.0, corrected to them), in the DFT code (123 atoms): 44 s on one H100."]}